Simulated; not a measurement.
{"property": "local vibrational modes of a defect", "host": "rutile GeO₂", "formula": "GeO2", "defect": "N on a site of O paired with N on a site of O", "symbol": "N_O–N_O", "charge": "-1", "space_group_of_the_host": "P4_2/mnm", "series": ["Local modes of N on a site of O paired with another defect, in rutile GeO₂", "Local modes of N_O–N_O in rutile GeO₂, by charge", "Local modes of N_O–N_O(-1) across hosts"], "method": "Every value is calculated by DFT, and not measured, in the plane-wave PAW program VASP 6.6.1, and is in the meta-GGA r²SCAN unless it's under another method's name. The cell has 84 sites, on the lattice of r²SCAN in our DFT code, with one mean-value k-point, a cutoff of 500 eV and the PAW files Ge_d, N_GW_new and O_GW_new. Its charge has a uniform background, and its forces no correction for that. Each run began with a rough one in PBEsol, from neutral atoms, whose mismatch in charge can set off a BRMIX warning there. The form and spin that it starts from were the lowest at this charge in HSE06, in a search of many sites, shapes and spins in our DFT code, on an earlier build, in which this charge is stable for some Fermi levels. That leaves out states whose carrier spreads into the host's bands. Such a search misses a lower form in about 4% of cases. r²SCAN relaxed that start, and moved each light atom (N#2 and N#1) by ±0.02 Å along three axes. The other force constants began as the perfect supercell's in r²SCAN, with guessed springs for new bonds. Those that a local mode needs were then calculated, by further moves along it, until at least 95% of it lay along calculated moves. That analysis is by our own code. To compare methods, the screened hybrid HSE06 and the GGAs PBEsol and RPBE were each set to relax the defect in that cell, and to move it there along the highest of those modes, up to three (only the highest of a degenerate set), allowing for a small change in their shape. All keep that one lattice. Each method's own would change its values. There is no dispersion term, spin–orbit coupling, temperature or zero-point expansion of the lattice.", "lab_check": "For modes of heavier atoms, r²SCAN passed a check against 45 measured lines in semiconductors, with none in an oxide. It found no mode for one. Its harmonic values of the rest were 2.0% off on average and 9% at worst, and its changes between defects in one host were 8% off, with the right sign in 269 of the 270 that were over 3%. HSE06 was about 2% off, and PBEsol and RPBE 3 to 4% too low. Over both H and heavier atoms, 45 isotope shifts were 4.6% off. Most of the measured lines were read in abstracts, reviews and tables, and no mode in a gap of the host's bands was among them.", "known_error": "In 95 defects in oxides, nitrides and other crystals with wide gaps, a cell of about twice this size changed local modes by 0.5% on average and 2.6% at most, but for one that relaxed otherwise. A 2×2×2 k-mesh changed those of about 120 defects by 0.2% on average and 3% at most. Harder PAW files at 950 eV changed 115 defects' modes by 0.5% on average and 7% at most. Moving every atom changed three defects' by at most 0.2%. A mode near a band's edge can count as local in one cell and not in another, and one can be missed if it's weakly localised, above all in a gap, or if it lies mostly on a displaced neighbour. Under 1,000 cm⁻¹ HSE06's values, which come from its forces, are now and then rough. ", "definitions": "A local mode here lies outside the perfect crystal's phonon bands (over 1% above their top, or in a gap and 2.5% clear of them), and has at least 30% of its kinetic energy on the light atoms and their neighbours. The defect's other atoms may have modes of their own, which are given apart, and only where they were calculated and lie over 2% above the bands. The point group is that of the atoms within about 3 Å of the defect, to 0.05 Å. Modes that it makes degenerate are given as one, at their mean, since the cell's shape and its k-points can split them, and can lower the point group too. Wavenumbers are harmonic unless they're called anharmonic, and are for each element's commonest isotope. Whether a mode shows in infrared absorption or Raman scattering isn't calculated. A light atom's force constants and own wavenumbers are with every other atom held, along its three principal axes, and aren't lines of a spectrum. Its quartiles are those of the wavenumbers among which its kinetic energy along that axis is shared once all atoms move. Inside the host's bands these are rough, since they rest mostly on the perfect crystal's force constants, and are no sharp lines. A small v is a vacancy.", "notes": ["The perfect host's force constants were calculated with the PAW file Ge_d_GW in place of Ge_d."], "structure_in_r²SCAN": {"shape": "One N lies on a 3-fold site of O, with 3 Ge at 1.88 to 1.89 Å. One N lies on a 3-fold site of O, with 3 Ge at 1.84 to 1.85 Å. Those two atoms are 2.67 Å apart.", "point_group": "C1", "atoms_Å": {"N#1": "0.000 0.000 0.000", "N#2": "0.476 2.212 -1.414", "Ge#3": "1.321 3.051 -0.013", "Ge#4": "1.331 3.028 -2.835", "Ge#5": "-0.833 0.904 -1.430", "Ge#6": "-0.851 0.869 1.438", "Ge#7": "1.344 -1.325 0.002", "O#8": "2.227 3.952 -1.427", "O#9": "-1.772 1.728 0.030"}, "largest_force_left_eV/Å": 0.01}, "electrons_in_r²SCAN": {"net_spin_μB": 1, "moments_in_the_atoms'_spheres_μB": {"N#1": 0.49, "N#2": 0.21}, "least_gap_within_one_spin_at_the_k_point_eV": 1.0, "energies_of_other_net_spins_above_it_unrelaxed_eV": {"3 μB": 2.88}}, "top_of_the_host's_phonon_bands_in_r²SCAN": "864 cm⁻¹, from the force constants of a perfect cell of 144 sites. Those lack the long-range field of the longest longitudinal optical waves, which may lie higher, or in a gap. Without that field a gap among the optical bands can also close, and a mode in it then isn't listed.", "local_modes": [{"r²SCAN_wavenumber_cm⁻¹": 952, "degeneracy": 1, "lies": "10% above the host's phonon bands", "shares_of_its_kinetic_energy": {"N#2": 0.78, "O#8": 0.1, "N#1": 0.03}, "moves_for_a_longest_of_1": {"N#1": "0.11 -0.14 0.05", "N#2": "0.72 0.70 0.06", "Ge#5": "-0.05 -0.04 -0.01", "O#8": "-0.23 -0.23 0.01", "O#9": "-0.08 0.05 0.04"}, "changes_of_bonds_with_those_moves": {"N#2–Ge#3": -0.74, "N#2–Ge#4": -0.63, "N#2–Ge#5": 1.06, "N#1–Ge#5": 0.16, "N#1–Ge#7": -0.19}, "direction_of_N#2's_move": "86° from the c axis", "isotopes_in_r²SCAN": [{"change": "¹⁵N in place of ¹⁴N at N#2 and N#1", "wavenumber_cm⁻¹": 926, "shift_cm⁻¹": -25.6}, {"change": "¹⁸O in place of ¹⁶O at O#8", "wavenumber_cm⁻¹": 947, "shift_cm⁻¹": -4.5}], "by_method_cm⁻¹": {"r²SCAN": 952, "HSE06": 984, "PBEsol": 912, "RPBE": 929}, "methods'_range_as_%_of_their_mean": 7.7}, {"r²SCAN_wavenumber_cm⁻¹": 896, "degeneracy": 1, "lies": "4% above the host's phonon bands, but so near them that the longest longitudinal optical waves, which the cell lacks, may reach it", "motion": "It mainly stretches Ge#7–N#1.", "shares_of_its_kinetic_energy": {"N#1": 0.66, "O#9": 0.18, "N#2": 0.03}, "moves_for_a_longest_of_1": {"N#1": "-0.71 0.70 0.03", "N#2": "0.13 0.11 0.14", "Ge#7": "0.05 -0.05 0.00", "O#8": "-0.08 -0.09 0.01", "O#9": "0.34 -0.35 0.03"}, "changes_of_bonds_with_those_moves": {"N#2–Ge#3": -0.23, "N#2–Ge#5": 0.19, "N#1–Ge#6": -0.71, "N#1–Ge#5": -0.66, "N#1–Ge#7": 1.07}, "direction_of_N#1's_move": "88° from the c axis", "isotopes_in_r²SCAN": [{"change": "¹⁵N in place of ¹⁴N at N#2 and N#1", "wavenumber_cm⁻¹": 876, "shift_cm⁻¹": -19.5}, {"change": "¹⁸O in place of ¹⁶O at O#9", "wavenumber_cm⁻¹": 888, "shift_cm⁻¹": -7.6}], "by_method_cm⁻¹": {"r²SCAN": 896, "HSE06": 875, "PBEsol": 894, "RPBE": 909}, "methods'_range_as_%_of_their_mean": 3.8}], "light_atoms_in_r²SCAN": [{"atom": "N#2", "neighbours_Å": {"Ge#3": 1.839, "Ge#4": 1.848, "Ge#5": 1.85}, "principal_axes": [{"axis": "0.71 0.70 0.07", "force_constant_eV/Å²": 41.0, "own_wavenumber_cm⁻¹": 893, "quartiles_cm⁻¹": [950, 950, 950]}, {"axis": "-0.08 -0.03 1.00", "force_constant_eV/Å²": 28.1, "own_wavenumber_cm⁻¹": 739, "quartiles_cm⁻¹": [730, 780, 790]}, {"axis": "-0.70 0.72 -0.03", "force_constant_eV/Å²": 7.7, "own_wavenumber_cm⁻¹": 387, "quartiles_cm⁻¹": [320, 350, 420]}]}, {"atom": "N#1", "neighbours_Å": {"Ge#6": 1.883, "Ge#5": 1.886, "Ge#7": 1.887}, "principal_axes": [{"axis": "0.71 -0.70 -0.02", "force_constant_eV/Å²": 35.4, "own_wavenumber_cm⁻¹": 829, "quartiles_cm⁻¹": [780, 900, 900]}, {"axis": "0.03 0.01 1.00", "force_constant_eV/Å²": 23.9, "own_wavenumber_cm⁻¹": 682, "quartiles_cm⁻¹": [670, 720, 720]}, {"axis": "0.70 0.71 -0.03", "force_constant_eV/Å²": 8.65, "own_wavenumber_cm⁻¹": 410, "quartiles_cm⁻¹": [350, 410, 440]}]}], "bonds_by_method_Å": {"mean from N#2 to Ge#3, Ge#4 and Ge#5": {"r²SCAN": 1.846, "HSE06": 1.826, "PBEsol": 1.862, "RPBE": 1.86}, "mean from N#1 to Ge#6, Ge#5 and Ge#7": {"r²SCAN": 1.885, "HSE06": 1.907, "PBEsol": 1.862, "RPBE": 1.862}}, "host_crystal": {"primitive_cell_Å": ["0.0000 0.0000 2.8701", "4.4116 0.0000 0.0000", "0.0000 4.4116 0.0000"], "supercell_matrices": {"84 sites": [[3, -1, 0], [0, -2, -1], [-1, 1, -2]]}}, "run_times": ["r²SCAN relaxation, force constants and local modes, in VASP, in the small cell (84 atoms): 3,992 s on 16 vCPUs (AMD EPYC).", "HSE06 relaxation and displacements, in VASP, in the small cell (84 atoms): 5,967 s on 32 vCPUs (AMD EPYC).", "PBEsol relaxation and displacements, in VASP, in the small cell (84 atoms): 1,191 s on 16 vCPUs (AMD EPYC).", "RPBE relaxation and displacements, in VASP, in the small cell (84 atoms): 930 s on 16 vCPUs (AMD EPYC).", "r²SCAN single point at another spin, in VASP, in the small cell (84 atoms): 219 s on 16 vCPUs (Intel Xeon)."]}